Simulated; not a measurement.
{"formula": "FrTlI2", "space_group": "R-3m", "property": "Bader charges", "method": {"name": "r²SCAN+rVV10, with Bader's analysis of the density", "program": "our DFT code", "known_error": "In our tests on over 100 crystals, our DFT code's and VASP's mean charges of an element differed by 0.01 e in the median, and by about 0.3 e at most, in perchlorates, where our DFT code's match a calculation with all the electrons."}, "notes": ["A Bader charge is not an oxidation state: in a salt it's usually smaller, and in an alloy it also counts how the atoms share the space.", "Our own script averages the atoms' charges, and gives any maximum of the density on a bond between two like atoms of a non-metal or metalloid to those atoms.", "The values leave out spin–orbit coupling.", "The remaining notes are on the crystal's structure and ground state.", "Nearly all the compounds of Fr from which the hull is built are copies of like elements' compounds, so a missing competing phase is likelier than usual.", "Without spin–orbit coupling, the gap in r²SCAN+rVV10 of a halide of Tl or Pb is typically about 10% too narrow.", "With spin–orbit coupling a gap in r²SCAN+rVV10 is usually too narrow, so it needn't be nearer the real one than the gap without."], "structure": {"cell": {"a": 5.172, "c": 25.951}, "sites": [["Fr", "3a", 0, 0, 0], ["Tl", "3b", 0, 0, 0.5], ["I", "6c", 0, 0, 0.2391]], "relaxed_in": "r²SCAN+rVV10", "starting_structure": "a guess, made by putting other elements into another crystal's structure, with its cell estimated from like compounds, by learned potentials and a fit to DFT's volumes"}, "values": {"mean_charges_e": {"Fr": 0.81, "Tl": 0.61, "I": -0.71}, "mean_basin_volumes_Å3": {"Fr": 46.8, "Tl": 35.2, "I": 57.0}}, "ground_state": {"method": "r²SCAN+rVV10", "program": "our DFT code", "energy_above_hull_meV_per_atom": 53, "magnetic_order": "none"}, "notes_on_the_results": {"notes": ["The basins leave out 2% of the cell, where the density is under 0.001 electrons per bohr³."]}, "run_times": {"this_property": ["Our DFT code, r²SCAN+rVV10 single point with Bader charges (4 atoms, 196 k-points): 10 s on 4 vCPUs (AMD EPYC)."]}}